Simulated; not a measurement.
{"formula": "Cs4NiP2S8", "space_group": "P-1", "property": "effective masses", "method": {"name": "r²SCAN+rVV10 without spin–orbit coupling or phonons, as the bare bands' conductivity masses, averaged over each edge's carriers at 300 K", "program": "The DFT code and BoltzTraP2 26.3.1"}, "notes": ["A carrier's mass is the harmonic mean over directions.", "The distance to the next band is the least at one k-point, among the states within 0.1 eV of the edge.", "Values are capped at 50 mₑ. A heavier mass is only rough, and the interpolation's noise can make it far too light.", "Coordinates of k are in the reciprocal axes of the conventional cell.", "The remaining notes are on the crystal's structure and ground state.", "The gap in r²SCAN+rVV10 is typically 20 to 30% too narrow, by our tests."], "caution": "Some of these results are doubtful; see the notes after them.", "structure": {"cell": {"a": 6.963, "b": 7.176, "c": 9.4, "alpha": 87.2, "beta": 72.22, "gamma": 83.56}, "sites": [["Cs", "2i", 0.2924, 0.2994, 0.1289], ["Cs", "2i", 0.2989, 0.7534, 0.4724], ["Ni", "1a", 0, 0, 0], ["P", "2i", 0.1512, 0.2529, 0.7368], ["S", "2i", 0.1408, 0.8071, 0.1386], ["S", "2i", 0.2018, 0.2469, 0.5145], ["S", "2i", 0.2273, 0.491, 0.7987], ["S", "2i", 0.2875, 0.015, 0.8194]], "relaxed_in": "r²SCAN+rVV10", "starting_structure": "a guess, made by putting other elements into another crystal's structure, and relaxing or resizing it with learned potentials"}, "values": {"electron_mass_mₑ": 4.6, "electron_masses_by_direction_mₑ": {"at 3° from [10−1]": 1.7, "at 21° from [101]": 23, "normal to the ac plane": "over 50"}, "electron_density_of_states_mass_mₑ": 8.1, "effective_density_of_conduction_states_at_300_K_per_cm3": 5.8e+20, "conduction_bottom_at": "zone-boundary point k = (0, 0.5, 0.5)", "distance_to_the_next_conduction_band_eV": 0.82, "hole_mass_mₑ": 19, "hole_masses_by_direction_mₑ": {"at 12° from a": 13, "at 13° from the normal to the ac plane": 18, "at 9° from the normal to the ab plane": 40}, "hole_density_of_states_mass_mₑ": 18, "effective_density_of_valence_states_at_300_K_per_cm3": 1.9e+21, "valence_top_at": "zone-boundary point k = (0.5, 0, 0)", "distance_to_the_next_valence_band_eV": 0.0}, "ground_state": {"method": "r²SCAN+rVV10", "program": "dft", "energy_above_hull_meV_per_atom": 0, "magnetic_order": "none"}, "notes_on_the_results": {"notes": ["Electrons, whose edge lies at the zone-boundary point k = (0, 0.5, 0.5): 1.69 mₑ at 3° from [10−1], 22.8 at 21° from [101] and 100 normal to the ac plane, with a harmonic mean of 4.64. Their density-of-states mass, with all bands and valleys, is 8.08 mₑ. At the edge's own wavevector, the next band lies 1.16 eV higher. Among the states within 0.1 eV of the edge, that vertical distance falls to about 0.82 eV.", "HSE06 puts the conduction bottom at zone-boundary point k = (0, 0, 0.5), so the electrons' masses may differ from these.", "HSE06 puts the valence top at Γ, so the holes' masses may differ from these.", "The gap of these bands, 1.58 eV, is well under HSE06's with spin–orbit coupling, 3.10, but HSE06 can overstate the gaps of such compounds, so either may be the nearer."], "on_the_method": {"known_error": "We have no test on bands as narrow as its electrons' and holes', whose masses depend strongly on the functional, and whose real carriers often hop as small polarons."}}, "run_times": {"this_property": ["r²SCAN+rVV10 single point with band energies, 5 runs (15 atoms, 24 k-points): from 16 s (bands at 85 k-points) to 29 s (bands at 320 k-points) on 16 vCPUs (Intel Xeon), summing to 2.0 min.", "r²SCAN+rVV10 single point with band energies (15 atoms, 24 k-points, bands at 1 k-point): 14 s on 4 vCPUs (Intel Xeon).", "BoltzTraP2, band interpolation and Boltzmann transport (15 atoms, 4 bands, 430 irreducible k-points): 5 s on 4 vCPUs (AMD EPYC).", "Together these used 33 vCPU-minutes."]}}